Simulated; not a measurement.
{"title": "Diffusion of Cl through Rh, as an interstitial", "series": ["Cl in elemental metals, between the sites", "Light impurities in Rh, between the sites"], "method": "Plane-wave PAW DFT in VASP 6.6.1, in a neutral periodic cell of the ideal crystal, of fixed size, with no spin–orbit coupling. The supercells have no spin, though PBEsol tested the guest's main structures for a moment. The learned potentials PET-OMat-S 1.0 and PET-MAD-S 1.6 proposed structures and shaped the optimiser's steps, and give none of the values. r²SCAN relaxed them with quicker settings: a coarse 2×2×2 k-mesh, a smearing of 0.2 eV, a cutoff of 400 eV, and softer PAW datasets, some with fewer semicore shells. Those also gave the guest's force constants, by central differences with the host held still. Its final energies are single points at 500 eV, with the recommended or harder datasets, on a 5×5×5 mesh in the coarse mesh's density (Harris's energy), extrapolated from a smearing of 0.1 eV to none. For those each structure was given any symmetry that it had within 0.1 Å, and stretched to those datasets' lattice, which was relaxed at 800 eV. r²SCAN+rVV10, PBEsol and RPBE gave single points at those structures on the coarse mesh, stretched to each one's own lattice (for r²SCAN+rVV10 only to first order, by the pressure), and take r²SCAN's correction for the mesh and its force constants. Each relaxed its own gases and elements.", "search": "Between them the potentials found 6 forms and tried 45 paths. r²SCAN's runs on those that could matter numbered 3 for single points, 1 for relaxations and 1 for searches for saddles. Each new saddle that converged was followed down to its ends. Twenty random cases were searched again, harder and from another seed but with the same potentials. They gave no path that was over 0.02 eV (1%) lower. The guest may push out a host atom that stays near, but the crystal has no other defect. In a real film, grain boundaries are often much faster than the lattice.", "definitions": "A migration barrier is the highest saddle of the lowest path found on which the guest can travel without end in those directions, over its lowest form. Directions are on the conventional cell's three axes. The diffusivity is a lone interstitial's, from harmonic transition-state theory for each hop found, summed over the crystal's network of them. It counts only the guest's own vibrations, and leaves out the host's, tunnelling, recrossing, expansion, melting and changes of phase. The theory fails where a barrier is under a few kT, and an error of 0.1 eV is 0.75 decades at 400 °C. The activation energy and D₀ are those of the tangent to ln D against 1/kT. The permeability is the interstitials' steady flux times a film's thickness, with 1 bar of each named gas on one side and no guest on the other. It assumes a dilute solution, surfaces in equilibrium with the gases, and that no compound of the guest forms, so under a reactive gas it's only a coefficient, to be scaled down to the guest's real activity. A relaxation volume is the defect's swelling of the crystal at a fixed shape: the rise in the cell's pressure times its volume, over the bulk modulus for an even scaling of the perfect crystal. A free crystal's can differ much where the crystal is anisotropic or its atoms shift under pressure, and a small one even in sign. The strain energy is roughly what the even swelling would release, and hasn't been taken off.", "known_errors": "We found no sound measurement for this sort of guest and host, so these values are unchecked. In tests, a still finer mesh moved barriers by up to 0.04 eV (3%) in eight cases, harder datasets at 600 eV by up to 0.01 eV (1%) in six, and a self-consistent density by as much in five. The fine mesh's own correction can be 0.2 eV (about 10%), so the path that the coarse one chose may not be quite the lowest. The cell's size wasn't tested. Relaxation volumes come from the coarse mesh, and were up to 12% off for five interstitials, and probably about 20% for copper's vacancy, though one doubtful test gave 50%. A hop that seemed to lie well under the highest had only one single point, which can miss its top.", "doubts": ["Some of these results are doubtful; see the notes after them."], "host": {"name": "Rh", "structure": "face-centred cubic", "space_group": "Fm-3m (225)", "r²SCAN lattice constants, Å": [3.806, 3.806, 3.806], "r²SCAN bulk modulus, under a uniform stretch with no relaxation, GPa": 282, "supercell": "108 sites, about 11 Å or more from their images"}, "traps": "In r²SCAN, a vacancy binds this guest by 4.38 eV. With vacancies in equilibrium, r²SCAN has only about 10^-22 of the guests as interstitials at 400 °C. So a measured diffusivity would be that much lower, unless the guest moves faster with vacancies, which wasn't calculated. Such traps lower the effective diffusivity, but not the steady permeation by interstitials.", "values": {"migration barrier in all three dimensions, eV": {"static": {"r²SCAN": 1.31, "r²SCAN+rVV10": 1.36, "PBEsol": 1.5, "RPBE": 1.26}, "with zero-point energies": {"r²SCAN": 1.3, "r²SCAN+rVV10": 1.35, "PBEsol": 1.49, "RPBE": 1.24}}, "agreement": "r²SCAN, r²SCAN+rVV10, PBEsol and RPBE put the lowest static barrier from 1.26 to 1.50 eV, a spread of 18% of r²SCAN's value.", "diffusivity": {"log₁₀ D, with D in m²/s": {"100 °C": {"r²SCAN": -24.0, "r²SCAN+rVV10": -24.6, "PBEsol": -26.5, "RPBE": -23.2}, "400 °C": {"r²SCAN": -16.1, "r²SCAN+rVV10": -16.4, "PBEsol": -17.5, "RPBE": -15.6}, "800 °C": {"r²SCAN": -12.4, "r²SCAN+rVV10": -12.6, "PBEsol": -13.3, "RPBE": -12.1}}, "activation energy at 400 °C, eV": {"r²SCAN": 1.31, "r²SCAN+rVV10": 1.36, "PBEsol": 1.5, "RPBE": 1.26}, "log₁₀ D₀ at 400 °C, with D₀ in m²/s": {"r²SCAN": -6.2, "r²SCAN+rVV10": -6.2, "PBEsol": -6.2, "RPBE": -6.2}}, "log₁₀ of the permeability, in atoms m⁻¹ s⁻¹": {"under Cl₂": {"100 °C": {"r²SCAN": -72.0, "r²SCAN+rVV10": -72.3, "PBEsol": -75.2, "RPBE": -71.7}, "400 °C": {"r²SCAN": -32.1, "r²SCAN+rVV10": -32.3, "PBEsol": -33.8, "RPBE": -31.9}, "800 °C": {"r²SCAN": -13.6, "r²SCAN+rVV10": -13.7, "PBEsol": -14.6, "RPBE": -13.4}}, "under HCl and H₂": {"100 °C": {"r²SCAN": -85.3, "r²SCAN+rVV10": -85.5, "PBEsol": -87.9, "RPBE": -84.1}, "400 °C": {"r²SCAN": -39.7, "r²SCAN+rVV10": -39.8, "PBEsol": -41.1, "RPBE": -39.0}, "800 °C": {"r²SCAN": -18.4, "r²SCAN+rVV10": -18.5, "PBEsol": -19.4, "RPBE": -18.0}}}}, "the lowest form, in r²SCAN": {"form": "The guest lies 1.9 Å from the nearest site, which is one of Rh.", "guest's nearest atoms' distances, Å": {"Rh": [2.16, 2.16, 2.16, 2.16, 2.16, 2.16]}, "guest's Bader charge, e": -0.41, "guest's Bader volume, Å³": 10.4, "quanta of the guest's vibrations, meV": [50, 50, 50], "relaxation volume, Å³": 20.7, "strain energy of the fixed cell, eV": 0.25, "atoms around the guest (x y z from it, Å)": "Rh 0.00 0.00 -2.16; Rh 0.00 0.00 2.16; Rh -2.16 0.00 0.00; Rh 2.16 0.00 0.00; Rh 0.00 -2.16 0.00; Rh 0.00 2.16 0.00; Rh -1.93 -1.93 -1.93; Rh -1.93 1.93 -1.93; Rh 1.93 -1.93 -1.93; Rh 1.93 1.93 -1.93; Rh -1.93 -1.93 1.93; Rh -1.93 1.93 1.93; Rh 1.93 -1.93 1.93; Rh 1.93 1.93 1.93"}, "the highest saddle for travel in all three dimensions, in r²SCAN": {"on a hop in which": "the guest moves 1.65 Å", "form": "The guest lies 1.56 Å from the nearest site, which is one of Rh.", "guest's nearest atoms' distances, Å": {"Rh": [2.06, 2.06, 2.06, 2.41, 2.63, 2.63, 2.63]}, "guest's Bader charge, e": -0.39, "guest's Bader volume, Å³": 11.2, "quanta of the guest's vibrations across the path, meV": [61, 61], "relaxation volume, Å³": 23.2, "strain energy of the fixed cell, eV": 0.32, "atoms around the guest (x y z from it, Å)": "Rh -1.78 0.73 0.73; Rh 0.73 -1.78 0.73; Rh 0.73 0.73 -1.78; Rh -1.39 -1.39 -1.39; Rh 0.55 0.55 2.51; Rh 2.51 0.55 0.55; Rh 0.55 2.51 0.55; Rh -1.37 -1.37 2.46; Rh -1.37 2.46 -1.37; Rh 2.46 -1.37 -1.37"}, "path": {"about": "These hops can be repeated without end, with any steps between forms that differ by under 0.35 Å, which are taken to have no barrier and aren't listed. Energies here are r²SCAN's with the quicker settings, which can be 0.1 eV or more off, over form A, which is the lowest. A form with no energy wasn't fully relaxed in DFT, and its shape may be a learned potential's.", "forms": {"A": {"energy, eV": 0.0, "form": "The guest lies 1.9 Å from the nearest site, which is one of Rh.", "guest's nearest atoms' distances, Å": {"Rh": [2.16, 2.16, 2.16, 2.16, 2.16, 2.16]}}, "B": {"energy, eV": null, "form": "The guest lies 1.65 Å from the nearest site, which is one of Rh.", "guest's nearest atoms' distances, Å": {"Rh": [2.06, 2.06, 2.06, 2.06]}}}, "hops": [{"from": "A", "to": "B", "in which": "the guest moves 1.65 Å", "top, eV": 1.23}, {"from": "B", "to": "A", "in which": "the guest moves 1.65 Å", "top, eV": 1.23}]}, "notes_on_the_results": {"doubts": ["The fixed cell holds 0.25 eV of strain with the lowest interstitial, and in a larger one its energy would probably be lower by half of that or more.", "The fixed cell holds 0.32 eV of strain with the highest saddle, and in a larger one its energy would probably be lower by half of that or more."]}, "run_times": ["a perfect crystal, relaxed in r²SCAN in VASP, 3 runs (1 atoms): 52 to 137 s each on 32 vCPUs (AMD EPYC, Intel Xeon).", "a perfect crystal, relaxed in PBEsol in VASP, 2 runs (1 atoms): 45 to 50 s each on 32 vCPUs (AMD EPYC).", "a perfect crystal, relaxed in RPBE in VASP, 2 runs (1 atoms): 49 s each on 32 vCPUs (AMD EPYC).", "a perfect crystal, relaxed in r²SCAN+rVV10 in VASP, 2 runs (1 atoms): 92 to 98 s each on 32 vCPUs (AMD EPYC).", "a reference gas, relaxed in r²SCAN in VASP, with its vibrations, 3 runs (2 atoms): 197 to 272 s each on 16 vCPUs (AMD EPYC).", "a reference gas, relaxed in PBEsol in VASP, with its vibrations, 3 runs (2 atoms): 118 to 195 s each on 16 vCPUs (AMD EPYC).", "a reference gas, relaxed in RPBE in VASP, with its vibrations, 3 runs (2 atoms): 90 to 118 s each on 16 vCPUs (AMD EPYC).", "a reference gas, relaxed in r²SCAN+rVV10 in VASP, with its vibrations, 3 runs (2 atoms): 550 to 918 s each on 16 vCPUs (AMD EPYC).", "single points in r²SCAN and r²SCAN+rVV10 in VASP, with Bader charges by critic2, and r²SCAN's levels on the fine mesh, 3 runs (108 to 109 atoms): 3,367 to 4,763 s each on 32 vCPUs (AMD EPYC, Intel Xeon).", "a PBEsol single point in VASP, on the coarse mesh, 3 runs (108 to 109 atoms): 1,050 to 1,503 s each on 16 vCPUs (AMD EPYC).", "a RPBE single point in VASP, on the coarse mesh, 3 runs (108 to 109 atoms): 1,347 to 1,654 s each on 16 vCPUs (AMD EPYC).", "a search for forms and paths with the learned potential PET-OMat-S 1.0, which only proposes structures (109 atoms): 327 s on 8 vCPUs (AMD EPYC).", "a search for forms and paths with the learned potential PET-MAD-S 1.6, which only proposes structures (109 atoms): 1,287 s on 8 vCPUs (AMD EPYC).", "the choice of the next runs, with any further paths from the learned potential PET-OMat-S 1.0, 3 runs: 2 to 3 s each on 4 vCPUs (AMD EPYC).", "a r²SCAN single point in VASP, to screen a proposed structure, 3 runs (109 atoms): 903 to 1,260 s each on 16 vCPUs (AMD EPYC).", "a r²SCAN relaxation in VASP, with the guest's force constants (109 atoms): 2,592 s on 32 vCPUs (Intel Xeon).", "a r²SCAN search for a saddle in VASP, with the guest's force constants and a descent to its ends (109 atoms): 4,366 s on 32 vCPUs (AMD EPYC).", "PBEsol single points in VASP, with and without spin, 2 runs (109 atoms): 1,676 to 2,792 s each on 16 vCPUs (AMD EPYC)."]}